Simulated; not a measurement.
{"formula": "MgSb2F12", "space_group": "P-1", "property": "phonon spectrum", "method": {"name": "harmonic phonons by finite displacements in r²SCAN+rVV10", "program": "The DFT code for the forces and phonopy 4.13 for the interpolation, with our own scripts for the force constants and sums", "known_error": "In our tests of r²SCAN on insulators without moments, the highest optical frequency at Γ, without any longitudinal shift, was typically 1.3% from the measured one (91 crystals) and the entropy at 298 K 1.2% (62), with nine in ten within about 6 and 4%, but one soft polar mode was 30% too low."}, "notes": ["The force constants are from frozen waves at 8 distinct wavevectors, on a superlattice that is at least 9 Å across.", "The LO–TO splitting is from Born charges and ε∞ found by perturbation theory with r²SCAN.", "The optical frequencies at Γ are without the shift of the longitudinal modes.", "The sums over the modes are given whether or not the crystal survives to each temperature, and leave out anharmonicity and thermal expansion.", "An instability between the calculated wavevectors could be missed, as could a weak one to a uniform strain.", "The Debye temperature is that of a Debye spectrum with the same mean frequency, and can lie far from the usual one, which rests on the sound waves.", "The dispersion's lines are in the reciprocal axes of the conventional cell, and run from Γ up to the wave that doubles the primitive cell. A point with * is interpolated, which is least sure for the lowest branches, and can make a real mode imaginary. At ζ = 0 the longitudinal modes have their shift for that direction. On a superlattice under 10 Å across, a low mode with * can be off by half or more, as one was in our test of HfVGe.", "Wavevectors q are in the reciprocal axes of the conventional cell.", "The values leave out spin–orbit coupling.", "The remaining notes are on the crystal's structure and ground state.", "The gap of a halide in r²SCAN+rVV10 is typically 25 to 35% too narrow, by our tests."], "caution": "Some of these results are doubtful; see the notes after them.", "structure": {"cell": {"a": 4.933, "b": 5.337, "c": 8.507, "alpha": 74.33, "beta": 89.59, "gamma": 63}, "sites": [["Mg", "1a", 0, 0, 0], ["Sb", "2i", 0.2654, 0.5104, 0.7337], ["F", "2i", 0.0092, 0.7339, 0.8724], ["F", "2i", 0.0345, 0.2604, 0.4468], ["F", "2i", 0.0737, 0.26, 0.807], ["F", "2i", 0.4502, 0.7464, 0.0636], ["F", "2i", 0.4575, 0.7456, 0.7112], ["F", "2i", 0.4617, 0.7467, 0.3708]], "relaxed_in": "r²SCAN+rVV10", "starting_structure": "a guess, made by putting other elements into another crystal's structure, and relaxing or resizing it with learned potentials"}, "values": {"has_imaginary_modes": false, "highest_frequency_cm-1": 729, "optical_frequencies_at_gamma_cm-1": [82, 85, 98, 102, 108, 117, 127, 134, 166, 174, 187, 193, 208, 213, 215, 222, 239, 242, 262, 269, 277, 281, 288, 294, 307, 319, 337, 373, 377, 387, 509, 518, 533, 542, 604, 632, 677, 679, 682, 683, 695, 709], "highest_longitudinal_frequency_at_gamma_cm-1": 729, "frequencies_at_zone_boundary_cm-1": {"q = (0, 0, 1/2)": [35, 36, 49, 67, 70, 78, 105, 115, 126, 129, 132, 153, 187, 188, 194, 199, 204, 222, 238, 251, 254, 267, 269, 279, 283, 288, 299, 305, 320, 337, 373, 379, 406, 510, 518, 533, 542, 632, 644, 678, 679, 683, 684, 712, 715], "q = (0, 1/2, 1/2)": [55, 67, 78, 82, 86, 102, 106, 116, 125, 132, 137, 148, 183, 188, 197, 207, 209, 220, 229, 239, 257, 258, 263, 271, 285, 290, 300, 302, 306, 330, 376, 385, 425, 513, 530, 535, 576, 604, 607, 680, 681, 695, 696, 702, 713], "q = (1/2, 1/2, 0)": [59, 64, 80, 89, 90, 100, 104, 116, 116, 121, 135, 145, 181, 185, 195, 199, 208, 213, 231, 250, 255, 266, 273, 278, 281, 284, 294, 294, 315, 326, 378, 391, 424, 512, 528, 538, 587, 598, 607, 683, 684, 689, 691, 701, 709], "q = (1/2, 0, 0)": [63, 74, 74, 81, 88, 94, 100, 118, 127, 130, 132, 134, 176, 182, 201, 205, 214, 223, 232, 240, 247, 260, 264, 274, 276, 288, 305, 309, 310, 336, 378, 385, 420, 519, 528, 540, 559, 609, 611, 679, 682, 688, 690, 709, 712], "q = (1/2, 1/2, 1/2)": [64, 70, 71, 83, 98, 104, 107, 109, 121, 124, 126, 145, 180, 187, 192, 207, 207, 217, 231, 244, 252, 266, 268, 275, 280, 286, 297, 303, 314, 328, 377, 390, 423, 512, 528, 538, 583, 592, 615, 681, 685, 685, 692, 697, 715], "q = (0, 1/2, 0)": [65, 67, 70, 74, 92, 99, 109, 118, 122, 131, 139, 147, 175, 192, 198, 205, 212, 225, 240, 240, 244, 259, 260, 279, 282, 285, 300, 300, 307, 328, 378, 387, 424, 513, 529, 535, 574, 603, 612, 679, 682, 688, 692, 701, 722], "q = (1/2, 0, 1/2)": [66, 68, 73, 84, 89, 97, 105, 112, 118, 125, 136, 145, 182, 184, 192, 204, 204, 222, 239, 241, 256, 257, 259, 276, 282, 283, 302, 305, 311, 338, 380, 386, 420, 518, 527, 541, 563, 609, 610, 678, 682, 687, 689, 710, 710]}, "dispersion_cm-1": {"(ζ, 0, 0)": {"ζ = 0": [0, 0, 0, 82, 85, 98, 103, 108, 117, 127, 134, 166, 174, 190, 193, 208, 213, 215, 224, 240, 262, 268, 271, 281, 287, 288, 294, 307, 319, 337, 375, 387, 401, 509, 518, 540, 560, 604, 632, 677, 680, 683, 688, 709, 727], "ζ = 1/4*": [39, 44, 65, 81, 86, 93, 106, 110, 119, 130, 136, 151, 180, 189, 196, 201, 207, 216, 229, 241, 256, 267, 271, 277, 278, 291, 299, 306, 320, 327, 377, 386, 413, 518, 519, 540, 562, 601, 626, 678, 681, 687, 691, 703, 722], "ζ = 1/2": [63, 74, 74, 81, 88, 94, 100, 118, 127, 130, 132, 134, 176, 182, 201, 205, 214, 223, 232, 240, 247, 260, 264, 274, 276, 288, 305, 309, 310, 336, 378, 385, 420, 519, 528, 540, 559, 609, 611, 679, 682, 688, 690, 709, 712]}, "(0, ζ, 0)": {"ζ = 0": [0, 0, 0, 82, 85, 98, 102, 108, 117, 127, 134, 166, 174, 187, 193, 208, 215, 215, 224, 241, 260, 262, 276, 281, 288, 292, 303, 307, 319, 337, 373, 384, 394, 509, 518, 538, 558, 610, 632, 677, 680, 683, 691, 709, 724], "ζ = 1/4*": [40, 43, 68, 79, 87, 90, 106, 115, 121, 125, 134, 159, 179, 191, 195, 201, 206, 222, 236, 246, 248, 260, 273, 279, 282, 290, 301, 304, 313, 330, 377, 384, 411, 512, 523, 535, 566, 604, 625, 679, 682, 687, 690, 704, 723], "ζ = 1/2": [65, 67, 70, 74, 92, 99, 109, 118, 122, 131, 139, 147, 175, 192, 198, 205, 212, 225, 240, 240, 244, 259, 260, 279, 282, 285, 300, 300, 307, 328, 378, 387, 424, 513, 529, 535, 574, 603, 612, 679, 682, 688, 692, 701, 722]}, "(0, 0, ζ)": {"ζ = 0": [0, 0, 0, 82, 85, 98, 103, 109, 117, 127, 134, 166, 177, 187, 193, 208, 213, 215, 229, 239, 262, 269, 276, 281, 282, 288, 294, 307, 319, 337, 373, 379, 406, 509, 518, 533, 542, 632, 644, 677, 679, 683, 685, 709, 717], "ζ = 1/4*": [22, 23, 31, 76, 79, 87, 107, 114, 120, 127, 134, 160, 181, 188, 194, 204, 207, 220, 235, 242, 260, 268, 274, 277, 284, 288, 296, 306, 319, 337, 373, 379, 406, 510, 518, 533, 542, 632, 644, 678, 679, 683, 684, 710, 717], "ζ = 1/2": [35, 36, 49, 67, 70, 78, 105, 115, 126, 129, 132, 153, 187, 188, 194, 199, 204, 222, 238, 251, 254, 267, 269, 279, 283, 288, 299, 305, 320, 337, 373, 379, 406, 510, 518, 533, 542, 632, 644, 678, 679, 683, 684, 712, 715]}}, "density_of_states": {"bin_width_cm-1": 40, "percent_of_modes": [1, 7, 11, 8, 7, 9, 11, 11, 2, 4, 2, 0, 2, 5, 3, 4, 1, 12, 0]}, "mean_frequency_cm-1": 321, "mean_frequency_by_element_cm-1": {"Mg": 330, "Sb": 246, "F": 333}, "debye_temperature_of_the_mean_frequency_K": 616, "widest_gap_cm-1": 84, "branch_groups": [{"branches": 12, "range_cm-1": [0, 166], "kinetic_energy_percent": {"F": 70, "Sb": 28}}, {"branches": 18, "range_cm-1": [174, 338], "kinetic_energy_percent": {"F": 88}}, {"branches": 3, "range_cm-1": [373, 425], "kinetic_energy_percent": {"Mg": 57, "F": 36}}, {"branches": 6, "range_cm-1": [509, 646], "kinetic_energy_percent": {"F": 95}}, {"branches": 6, "range_cm-1": [677, 729], "kinetic_energy_percent": {"F": 84, "Sb": 16}}], "zero_point_energy_meV_per_atom": 59.7, "vibrational_free_energy_meV_per_atom": {"50 K": 59, "100 K": 57, "200 K": 45, "298 K": 25, "600 K": -73, "1000 K": -259}, "vibrational_entropy_J_per_K_mol_atoms": {"50 K": 2.1, "100 K": 6.7, "200 K": 15.8, "298 K": 23.0, "600 K": 38.3, "1000 K": 50.5}, "isochoric_heat_capacity_J_per_K_mol_atoms": {"50 K": 4.1, "100 K": 9.6, "200 K": 16.4, "298 K": 19.8, "600 K": 23.4, "1000 K": 24.3}, "isochoric_specific_heat_at_298_K_J_per_g_K": 0.6, "mean_on_site_force_constant_N_per_m": {"Mg": 173, "Sb": 809, "F": 172}, "rms_displacement_along_one_axis_at_298_K_Å": {"Mg": 0.101, "Sb": 0.095, "F": 0.128}, "rms_displacement_along_one_axis_at_0_K_Å": {"Mg": 0.053, "Sb": 0.036, "F": 0.065}, "rms_displacement_by_axis_at_298_K_Å": {"Mg": {"a": 0.101, "b": 0.094, "c": 0.109}, "Sb": {"a": 0.097, "b": 0.091, "c": 0.1}, "F": {"a": 0.128, "b": 0.124, "c": 0.132}}}, "ground_state": {"method": "r²SCAN+rVV10", "program": "dft", "energy_above_hull_meV_per_atom": 0, "magnetic_order": "none"}, "notes_on_the_results": {"notes": ["The zone's boundary is listed only where a wave doubles the cell. The softest mode there has 49% of its kinetic energy on Sb and 46% on F, and moves the atoms mostly along b. F moves furthest.", "The displacements are rough, since they rest on long waves that slide layers, chains or molecules past one another."]}, "run_times": {"this_property": ["r²SCAN+rVV10 single point, 217 runs: from 7 s (15 atoms, 96 k-points) to 21 s (30 atoms, 48 k-points) on 16 vCPUs (AMD EPYC), summing to 48 min.", "r²SCAN DFPT permittivity and Born charges with their ground state (15 atoms, 60 k-points, further k-points of its own for the field's response): 12 s on 16 vCPUs (AMD EPYC).", "phonopy, phonon spectrum and thermal properties from given force constants (15 atoms): 9 s on 4 vCPUs (AMD EPYC).", "phonopy, phonon density of states from given force constants (15 atoms): 5 s on 4 vCPUs (AMD EPYC).", "phonopy, phonon dispersion from given force constants (15 atoms): 2 s on 4 vCPUs (AMD EPYC).", "Together these used 13 vCPU-hours."]}}